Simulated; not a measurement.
{"material": "Cmc2₁ Zn₂PN₃(100) on P4/mmm Ca₃BN₃(110)", "family": "junctions of semiconductors and insulators", "design": {"substrate": "Ca3BN3", "film": "Zn2PN3", "fit": 1}, "method": "One abrupt interface between two stoichiometric slabs in vacuum, at 0 K, with the film strained to the substrate. Indices are on the axes of each space group's standard setting. Each crystal was relaxed beforehand in r²SCAN+rVV10 in VASP. The learned potential PET-MAD ranked its faces and endings, and with D3 chose the arrangement, and but for magnetic metals and some other magnets set the film's thinning and inner displacements and each slab's far face, which DFT holds as they are. r²SCAN+rVV10 in our DFT code (PAW, 480 eV, dipole correction) relaxed up to 6 Å on each side of the interface, and the same atoms of each slab alone, for up to three pairs of endings. The values are those of the pair with the highest work of separation less the cost of its two cuts, which is the potential's less what the bare slabs gain in DFT. Band edges are those of the unstrained bulk crystals in HSE06, plus any spin–orbit shift from r²SCAN in VASP, lined up by the atoms' potentials in each slab's middle, and followed to the interface along any field there.", "check_against_measurements": {"summary": "The valence offsets were compared with published measurements on 103 pairs, whatever face was measured, and the conduction offsets on 40, many of them derived from measured gaps. They were 0.91 and 0.93 eV off (root mean square). Half of the valence offsets were within 0.38 eV, but 19 missed by over 1 eV, and the worst by 3.9 eV. Sorted afterwards, those with a face that is said to be made neutral by a partly filled plane, or with a warning of a field, did no better than predicting no change, and those with a gap of over 6 eV were about 1.2 eV off. The work and the dipole are unchecked. About a fifth of the library was added after this comparison: most of its magnets, ordered alloys and semimetals, every crystal of over 24 atoms, and those with Pr, Nd or a noble gas.", "properties": {"valence offset": {"bar": "missed, with a mean error in a change of 0.92 eV, against a bar of 0.35 and 1.76 for predicting no change", "least_change_taken_as_resolved": "0.95 eV"}, "conduction offset": {"bar": "missed, with a mean error in a change of 0.70 eV, against a bar of 0.35 and 1.42 for predicting no change", "least_change_taken_as_resolved": "0.95 eV"}}}, "warnings": ["Nothing tests how far the two crystals would react in time, or whether this interface could be grown. Other faces, endings or oxygen contents can give very different values."], "substrate": {"formula": "Ca3BN3", "space_group": "P4/mmm", "lattice_lengths_A": [3.545, 3.545, 8.099], "face": "(110)", "cells_in_the_ending": 1, "outer_planes_before_relaxing": "Ca₃BN₃, Ca₃BN₃ at 2.5 Å", "on_the_relaxed_bare_face": "each element's outermost atom lies at a depth of 0.0 Å for Ca, 0.0 Å for B and 0.1 Å for N", "hse06_gap_eV": 1.29, "r2scan_rvv10_gap_without_spin_orbit_coupling_eV": 0.79, "spin_orbit_coupling_included": false, "bare_ionisation_energy_eV": 2.97, "bare_electron_affinity_eV": 1.68}, "film": {"formula": "Zn2PN3", "space_group": "Cmc2_1", "lattice_lengths_A": [9.309, 5.438, 4.92], "face": "(100)", "cells_in_the_ending": 1, "outer_planes_before_relaxing": "Zn₂N₂, P₂N₂ at 1.5 Å, Zn₂N₂ at 3.0 Å", "on_the_relaxed_bare_face": "each element's outermost atom lies at a depth of 0.0 Å for N, 0.1 Å for Zn and 1.3 Å for P", "note": "The lattice lengths are the unstrained crystal's, and the bare levels the strained film's.", "hse06_gap_eV": 4.21, "r2scan_rvv10_gap_without_spin_orbit_coupling_eV": 3.13, "spin_orbit_coupling_included": true, "bare_ionisation_energy_eV": 6.12, "bare_electron_affinity_eV": 1.9}, "fit": "3 cells of Zn₂PN₃(100) on 2 of Ca₃BN₃(110), with [001] along [1-10], in 81.2 Å² and 270 atoms; the film is strained by +1.9% and −0.7% in the plane and −0.2% along its normal", "values": {"valence_offset_eV": -1.16, "conduction_offset_eV": 1.76, "work_of_separation_J_per_m2": 1.61, "shortest_distance_across_A": 2.04, "interface_dipole_eV": 1.99, "alignment": "straddling (type I), with the lower conduction edge in Ca₃BN₃ and the higher valence edge in Ca₃BN₃"}, "standard_errors": {}, "definitions": {"valence_offset_eV": "The film's valence edge less the substrate's.", "conduction_offset_eV": "The film's conduction edge less the substrate's.", "work_of_separation_J_per_m2": "The energy to part the interface into two relaxed slabs, with the film still strained.", "shortest_distance_across_A": "The shortest distance between an atom of the substrate and one of the film.", "interface_dipole_eV": "How far joining raises the film's levels against the substrate's, from where a common vacuum level puts them."}, "search": ["the learned potential PET-MAD, with D3's dispersion, relaxed 32 placings, and has a work of separation of 1.65 J/m² for this one", "Ca₃BN₃ ends, before relaxing and in one cell of its face, in Ca₃BN₃, Ca₃BN₃ at 2.5 Å", "Zn₂PN₃ ends, before relaxing and in one cell of its face, in Zn₂N₂, P₂N₂ at 1.5 Å, Zn₂N₂ at 3.0 Å"], "other_endings": [], "bonding": "shortest distance across 2.04 Å (Zn–N, the film's atom first); contacts within 1.17 times their covalent radii and 0.7 Å of both atoms' shortest: Zn–N 3.7 per nm² at 2.04–2.25 Å, N–Ca 7.4 per nm² at 2.32–2.43 Å, Zn–Ca 2.5 per nm² at 2.85–2.92 Å", "structure": {"cell_A": [[5.013, 0.0, 0.0], [0.0, 16.198, 0.0], [0.0, 0.0, 53.76]], "symbols": "Ca Ca Ca B N N N Ca Ca Ca B N N N Ca Ca Ca B N N N Ca Ca Ca B N N N Ca Ca Ca B N N N Ca Ca Ca B N N N Ca Ca Ca B N N N Ca Ca Ca B N N N Ca Ca Ca B N N N Ca Ca Ca B N N N Ca Ca Ca B N N N Ca Ca Ca B N N N Ca Ca Ca B N N N Ca Ca Ca B N N N Ca Ca Ca B N N N Ca Ca Ca B N N N Ca Ca Ca B N N N Ca Ca Ca B N N N Zn Zn N N P P N N N N Zn Zn Zn Zn N N P P N N N N Zn Zn Zn Zn N N P P N N N N Zn Zn Zn Zn N N P P N N N N Zn Zn Zn Zn N N P P N N N N Zn Zn Zn Zn N N P P N N N N Zn Zn Zn Zn N N P P N N N N Zn Zn Zn Zn N N P P N N N N Zn Zn Zn Zn N N P P N N N N Zn Zn Zn Zn N N P P N N N N Zn Zn Zn Zn N N P P N N N N Zn Zn Zn Zn N N P P N N N N Zn Zn", "substrate_atoms": 126, "positions_from_the_learned_potential_A": [[0.0, 16.2, 7.54], [2.51, 2.19, 7.4], [2.51, 5.9, 7.4], [5.01, 4.04, 7.41], [2.5, 16.19, 7.51], [5.01, 2.69, 7.46], [0.0, 5.39, 7.47], [2.51, 16.19, 9.96], [0.0, 2.27, 9.91], [0.0, 5.83, 9.92], [2.51, 4.05, 9.92], [0.0, 16.2, 9.93], [2.5, 2.71, 9.92], [2.51, 5.39, 9.93], [0.0, 0.0, 12.42], [2.51, 2.25, 12.42], [2.51, 5.85, 12.42], [0.0, 4.05, 12.42], [2.51, 0.0, 12.42], [0.0, 2.7, 12.42], [0.0, 5.4, 12.42], [2.51, 0.0, 14.93], [0.0, 2.25, 14.93], [0.0, 5.85, 14.93], [2.51, 4.05, 14.93], [0.0, 0.0, 14.93], [2.51, 2.7, 14.93], [2.51, 5.4, 14.93], [0.0, 0.0, 17.44], [2.51, 2.25, 17.44], [2.51, 5.85, 17.44], [0.0, 4.05, 17.44], [2.51, 0.0, 17.44], [0.0, 2.7, 17.44], [0.0, 5.4, 17.44], [2.51, 0.0, 19.94], [0.0, 2.25, 19.94], [0.0, 5.85, 19.94], [2.51, 4.05, 19.94], [0.0, 0.0, 19.94], [2.51, 2.7, 19.94], [2.51, 5.4, 19.94], [0.0, 0.0, 22.45], [2.51, 2.25, 22.45], [2.51, 5.85, 22.45], [0.0, 4.05, 22.45], [2.51, 0.0, 22.45], [0.0, 2.7, 22.45], [0.0, 5.4, 22.45], [2.79, 0.0, 24.93], [0.25, 2.27, 24.92], [4.77, 5.83, 24.93], [2.5, 4.04, 24.98], [0.29, 0.0, 24.97], [2.78, 2.72, 24.96], [2.22, 5.36, 24.97], [0.58, 0.03, 27.38], [3.04, 2.23, 27.48], [2.01, 5.82, 27.56], [0.01, 4.03, 27.38], [3.12, 16.15, 27.45], [0.63, 2.83, 27.46], [4.41, 5.22, 27.36], [0.0, 8.1, 7.54], [2.51, 10.29, 7.4], [2.51, 14.0, 7.4], [5.01, 12.14, 7.41], [2.5, 8.09, 7.51], [5.01, 10.79, 7.46], [0.0, 13.49, 7.47], [2.51, 8.1, 9.96], [0.0, 10.37, 9.91], [0.0, 13.92, 9.92], [2.51, 12.15, 9.92], [0.0, 8.1, 9.93], [2.5, 10.8, 9.92], [2.51, 13.49, 9.93], [0.0, 8.1, 12.42], [2.51, 10.35, 12.42], [2.51, 13.95, 12.42], [0.0, 12.15, 12.42], [2.51, 8.1, 12.42], [0.0, 10.8, 12.42], [0.0, 13.49, 12.42], [2.51, 8.1, 14.93], [0.0, 10.35, 14.93], [0.0, 13.95, 14.93], [2.51, 12.15, 14.93], [0.0, 8.1, 14.93], [2.51, 10.8, 14.93], [2.51, 13.49, 14.93], [0.0, 8.1, 17.44], [2.51, 10.35, 17.44], [2.51, 13.95, 17.44], [0.0, 12.15, 17.44], [2.51, 8.1, 17.44], [0.0, 10.8, 17.44], [0.0, 13.49, 17.44], [2.51, 8.1, 19.94], [0.0, 10.35, 19.94], [0.0, 13.95, 19.94], [2.51, 12.15, 19.94], [0.0, 8.1, 19.94], [2.51, 10.8, 19.94], [2.51, 13.49, 19.94], [0.0, 8.1, 22.45], [2.51, 10.35, 22.45], [2.51, 13.95, 22.45], [0.0, 12.15, 22.45], [2.51, 8.1, 22.45], [0.0, 10.8, 22.45], [0.0, 13.49, 22.45], [2.22, 8.09, 24.96], [4.76, 10.35, 24.97], [0.24, 13.94, 24.93], [2.5, 12.14, 24.93], [4.7, 8.1, 25.0], [2.23, 10.83, 24.95], [2.76, 13.46, 24.91], [4.49, 8.0, 27.42], [2.02, 10.45, 27.45], [3.02, 13.86, 27.38], [0.02, 12.22, 27.54], [1.86, 8.11, 27.43], [4.38, 11.04, 27.45], [0.63, 13.41, 27.51], [1.58, 11.42, 46.27], [4.09, 12.94, 46.26], [3.48, 11.12, 46.36], [0.98, 13.24, 46.36], [1.39, 14.01, 45.01], [3.9, 10.35, 45.01], [3.13, 14.23, 44.99], [0.63, 10.13, 45.0], [0.99, 13.24, 43.63], [3.5, 11.12, 43.63], [4.0, 13.05, 43.41], [1.49, 11.31, 43.41], [1.49, 14.0, 41.87], [4.0, 10.36, 41.87], [3.49, 13.84, 41.67], [0.99, 10.52, 41.67], [1.4, 11.31, 40.32], [3.91, 13.05, 40.32], [3.13, 11.53, 40.32], [0.62, 12.83, 40.33], [0.99, 10.52, 38.98], [3.5, 13.84, 38.98], [4.0, 10.36, 38.79], [1.49, 14.0, 38.79], [1.49, 11.3, 37.21], [4.0, 13.06, 37.21], [3.49, 11.14, 37.02], [0.99, 13.22, 37.02], [1.4, 14.01, 35.68], [3.91, 10.35, 35.68], [3.13, 14.23, 35.68], [0.62, 10.13, 35.68], [0.97, 13.23, 34.34], [3.49, 11.13, 34.34], [3.98, 13.06, 34.13], [1.49, 11.32, 34.15], [1.43, 14.01, 32.56], [4.04, 10.36, 32.58], [3.44, 13.82, 32.39], [1.02, 10.53, 32.39], [1.45, 11.26, 31.02], [3.83, 13.06, 31.01], [3.17, 11.51, 31.04], [0.57, 12.79, 31.02], [1.19, 10.46, 29.68], [3.3, 13.81, 29.7], [4.24, 10.39, 29.57], [1.22, 14.0, 29.57], [1.58, 6.02, 46.27], [4.09, 7.54, 46.26], [3.48, 5.72, 46.36], [0.98, 7.84, 46.36], [1.39, 8.61, 45.01], [3.9, 4.96, 45.01], [3.13, 8.83, 44.99], [0.63, 4.73, 45.0], [0.99, 7.84, 43.63], [3.5, 5.72, 43.63], [4.0, 7.65, 43.41], [1.49, 5.91, 43.41], [1.49, 8.6, 41.87], [4.0, 4.96, 41.87], [3.49, 8.44, 41.67], [0.99, 5.12, 41.67], [1.4, 5.91, 40.32], [3.91, 7.65, 40.32], [3.13, 6.13, 40.32], [0.62, 7.43, 40.33], [0.99, 5.12, 38.98], [3.5, 8.44, 38.98], [4.0, 4.96, 38.79], [1.49, 8.6, 38.79], [1.49, 5.9, 37.21], [4.0, 7.66, 37.21], [3.49, 5.74, 37.02], [0.99, 7.82, 37.02], [1.4, 8.61, 35.68], [3.91, 4.95, 35.68], [3.13, 8.83, 35.68], [0.62, 4.73, 35.68], [1.01, 7.83, 34.33], [3.5, 5.73, 34.33], [4.02, 7.65, 34.15], [1.5, 5.91, 34.16], [1.57, 8.62, 32.57], [4.03, 4.94, 32.58], [3.58, 8.42, 32.39], [1.04, 5.14, 32.39], [1.5, 5.92, 31.05], [4.05, 7.69, 31.03], [3.25, 6.15, 31.0], [0.78, 7.45, 31.04], [1.1, 5.16, 29.7], [3.74, 8.47, 29.68], [4.13, 4.91, 29.61], [1.73, 8.47, 29.42], [1.58, 0.62, 46.27], [4.09, 2.14, 46.26], [3.48, 0.32, 46.36], [0.98, 2.44, 46.36], [1.39, 3.21, 45.01], [3.9, 15.75, 45.01], [3.13, 3.43, 44.99], [0.63, 15.53, 45.0], [0.99, 2.44, 43.63], [3.5, 0.32, 43.63], [4.0, 2.25, 43.41], [1.49, 0.51, 43.41], [1.49, 3.2, 41.87], [4.0, 15.75, 41.87], [3.49, 3.04, 41.67], [0.99, 15.92, 41.67], [1.4, 0.51, 40.32], [3.91, 2.25, 40.32], [3.13, 0.73, 40.32], [0.62, 2.03, 40.33], [0.99, 15.92, 38.98], [3.5, 3.04, 38.98], [4.0, 15.76, 38.79], [1.49, 3.2, 38.79], [1.49, 0.5, 37.21], [4.0, 2.26, 37.21], [3.49, 0.34, 37.02], [0.99, 2.42, 37.02], [1.4, 3.21, 35.68], [3.91, 15.75, 35.68], [3.13, 3.43, 35.68], [0.62, 15.53, 35.68], [0.96, 2.42, 34.34], [3.46, 0.33, 34.34], [3.97, 2.24, 34.14], [1.46, 0.5, 34.14], [1.43, 3.2, 32.58], [3.89, 15.75, 32.54], [3.43, 3.04, 32.39], [0.88, 15.93, 32.4], [1.22, 0.48, 31.01], [3.76, 2.25, 31.01], [2.96, 0.75, 31.01], [0.48, 2.03, 31.02], [0.71, 15.91, 29.71], [3.33, 3.06, 29.68], [3.62, 15.81, 29.4], [1.32, 3.2, 29.6]], "relaxed_positions_A": [[0.0, 16.2, 7.54], [2.51, 2.19, 7.4], [2.51, 5.9, 7.4], [5.01, 4.04, 7.41], [2.5, 16.19, 7.51], [5.01, 2.69, 7.46], [0.0, 5.39, 7.47], [2.51, 16.19, 9.96], [0.0, 2.27, 9.91], [0.0, 5.83, 9.92], [2.51, 4.05, 9.92], [0.0, 16.2, 9.93], [2.5, 2.71, 9.92], [2.51, 5.39, 9.93], [0.0, 0.0, 12.42], [2.51, 2.25, 12.42], [2.51, 5.85, 12.42], [0.0, 4.05, 12.42], [2.51, 0.0, 12.42], [0.0, 2.7, 12.42], [0.0, 5.4, 12.42], [2.51, 0.0, 14.93], [0.0, 2.25, 14.93], [0.0, 5.85, 14.93], [2.51, 4.05, 14.93], [0.0, 0.0, 14.93], [2.51, 2.7, 14.93], [2.51, 5.4, 14.93], [0.0, 0.0, 17.44], [2.51, 2.25, 17.44], [2.51, 5.85, 17.44], [0.0, 4.05, 17.44], [2.51, 0.0, 17.44], [0.0, 2.7, 17.44], [0.0, 5.4, 17.44], [2.51, 0.0, 19.94], [0.0, 2.25, 19.94], [0.0, 5.85, 19.94], [2.51, 4.05, 19.94], [0.0, 0.0, 19.94], [2.51, 2.7, 19.94], [2.51, 5.4, 19.94], [0.0, 0.0, 22.45], [2.51, 2.25, 22.45], [2.51, 5.85, 22.45], [0.0, 4.05, 22.45], [2.51, 0.0, 22.45], [0.0, 2.7, 22.45], [0.0, 5.4, 22.45], [2.79, 0.0, 24.94], [0.25, 2.28, 24.93], [4.77, 5.83, 24.94], [2.51, 4.04, 24.96], [0.3, 0.01, 24.96], [2.79, 2.72, 24.94], [2.22, 5.36, 24.95], [0.57, 0.03, 27.39], [3.04, 2.23, 27.49], [2.0, 5.82, 27.56], [0.01, 4.02, 27.38], [3.12, 16.15, 27.45], [0.63, 2.84, 27.45], [4.39, 5.21, 27.36], [0.0, 8.1, 7.54], [2.51, 10.29, 7.4], [2.51, 14.0, 7.4], [5.01, 12.14, 7.41], [2.5, 8.09, 7.51], [5.01, 10.79, 7.46], [0.0, 13.49, 7.47], [2.51, 8.1, 9.96], [0.0, 10.37, 9.91], [0.0, 13.92, 9.92], [2.51, 12.15, 9.92], [0.0, 8.1, 9.93], [2.5, 10.8, 9.92], [2.51, 13.49, 9.93], [0.0, 8.1, 12.42], [2.51, 10.35, 12.42], [2.51, 13.95, 12.42], [0.0, 12.15, 12.42], [2.51, 8.1, 12.42], [0.0, 10.8, 12.42], [0.0, 13.49, 12.42], [2.51, 8.1, 14.93], [0.0, 10.35, 14.93], [0.0, 13.95, 14.93], [2.51, 12.15, 14.93], [0.0, 8.1, 14.93], [2.51, 10.8, 14.93], [2.51, 13.49, 14.93], [0.0, 8.1, 17.44], [2.51, 10.35, 17.44], [2.51, 13.95, 17.44], [0.0, 12.15, 17.44], [2.51, 8.1, 17.44], [0.0, 10.8, 17.44], [0.0, 13.49, 17.44], [2.51, 8.1, 19.94], [0.0, 10.35, 19.94], [0.0, 13.95, 19.94], [2.51, 12.15, 19.94], [0.0, 8.1, 19.94], [2.51, 10.8, 19.94], [2.51, 13.49, 19.94], [0.0, 8.1, 22.45], [2.51, 10.35, 22.45], [2.51, 13.95, 22.45], [0.0, 12.15, 22.45], [2.51, 8.1, 22.45], [0.0, 10.8, 22.45], [0.0, 13.49, 22.45], [2.23, 8.09, 24.97], [4.76, 10.36, 24.97], [0.25, 13.94, 24.95], [2.5, 12.15, 24.92], [4.7, 8.1, 24.98], [2.22, 10.83, 24.93], [2.77, 13.46, 24.9], [4.5, 8.03, 27.43], [2.02, 10.46, 27.45], [3.03, 13.84, 27.4], [0.01, 12.2, 27.54], [1.86, 8.12, 27.42], [4.37, 11.03, 27.44], [0.63, 13.39, 27.49], [1.58, 11.41, 46.29], [4.09, 12.94, 46.28], [3.48, 11.12, 46.38], [0.97, 13.24, 46.38], [1.39, 14.0, 45.03], [3.9, 10.35, 45.03], [3.13, 14.23, 45.01], [0.62, 10.13, 45.01], [0.99, 13.24, 43.65], [3.5, 11.12, 43.65], [4.0, 13.05, 43.43], [1.49, 11.31, 43.43], [1.49, 14.0, 41.88], [3.99, 10.35, 41.88], [3.49, 13.84, 41.68], [0.99, 10.52, 41.68], [1.4, 11.3, 40.34], [3.91, 13.05, 40.34], [3.12, 11.53, 40.34], [0.62, 12.83, 40.34], [0.98, 10.52, 39.0], [3.49, 13.84, 39.0], [3.99, 10.36, 38.81], [1.49, 14.0, 38.81], [1.49, 11.3, 37.23], [4.0, 13.06, 37.23], [3.49, 11.14, 37.04], [0.99, 13.22, 37.04], [1.4, 14.0, 35.7], [3.91, 10.35, 35.7], [3.12, 14.23, 35.69], [0.62, 10.13, 35.7], [0.97, 13.23, 34.35], [3.49, 11.13, 34.35], [3.98, 13.05, 34.16], [1.49, 11.32, 34.17], [1.43, 14.01, 32.57], [4.04, 10.35, 32.6], [3.45, 13.81, 32.4], [1.02, 10.53, 32.4], [1.45, 11.27, 31.03], [3.84, 13.05, 31.02], [3.17, 11.5, 31.06], [0.57, 12.78, 31.03], [1.19, 10.46, 29.68], [3.3, 13.8, 29.7], [4.24, 10.38, 29.59], [1.24, 14.01, 29.61], [1.58, 6.02, 46.29], [4.09, 7.54, 46.28], [3.48, 5.72, 46.38], [0.97, 7.84, 46.38], [1.39, 8.6, 45.03], [3.9, 4.95, 45.03], [3.13, 8.83, 45.01], [0.62, 4.73, 45.01], [0.99, 7.84, 43.65], [3.5, 5.72, 43.65], [4.0, 7.65, 43.43], [1.49, 5.91, 43.43], [1.49, 8.6, 41.88], [3.99, 4.95, 41.88], [3.49, 8.44, 41.68], [0.99, 5.12, 41.68], [1.4, 5.9, 40.34], [3.91, 7.65, 40.34], [3.12, 6.13, 40.34], [0.62, 7.43, 40.34], [0.98, 5.12, 39.0], [3.49, 8.44, 39.0], [3.99, 4.96, 38.81], [1.49, 8.6, 38.81], [1.49, 5.9, 37.23], [4.0, 7.66, 37.23], [3.49, 5.74, 37.04], [0.99, 7.82, 37.04], [1.4, 8.6, 35.7], [3.91, 4.95, 35.7], [3.12, 8.83, 35.69], [0.62, 4.73, 35.7], [1.01, 7.83, 34.34], [3.5, 5.73, 34.34], [4.02, 7.65, 34.18], [1.5, 5.91, 34.18], [1.58, 8.62, 32.59], [4.03, 4.94, 32.59], [3.58, 8.41, 32.41], [1.04, 5.15, 32.41], [1.5, 5.93, 31.07], [4.05, 7.68, 31.05], [3.24, 6.15, 31.01], [0.77, 7.45, 31.06], [1.1, 5.17, 29.71], [3.74, 8.46, 29.7], [4.14, 4.9, 29.64], [1.74, 8.47, 29.43], [1.58, 0.62, 46.29], [4.09, 2.14, 46.28], [3.48, 0.32, 46.38], [0.97, 2.44, 46.38], [1.39, 3.21, 45.03], [3.9, 15.75, 45.03], [3.13, 3.43, 45.01], [0.62, 15.53, 45.01], [0.99, 2.44, 43.65], [3.5, 0.32, 43.65], [4.0, 2.25, 43.43], [1.49, 0.51, 43.43], [1.49, 3.2, 41.88], [3.99, 15.75, 41.88], [3.49, 3.04, 41.68], [0.99, 15.92, 41.68], [1.4, 0.51, 40.34], [3.91, 2.25, 40.34], [3.12, 0.73, 40.34], [0.62, 2.03, 40.34], [0.98, 15.92, 39.0], [3.49, 3.04, 39.0], [3.99, 15.75, 38.81], [1.49, 3.2, 38.81], [1.49, 0.5, 37.23], [4.0, 2.26, 37.23], [3.49, 0.34, 37.04], [0.99, 2.42, 37.04], [1.4, 3.21, 35.7], [3.91, 15.75, 35.7], [3.12, 3.43, 35.69], [0.62, 15.52, 35.7], [0.96, 2.43, 34.35], [3.47, 0.33, 34.35], [3.97, 2.24, 34.16], [1.46, 0.5, 34.16], [1.44, 3.21, 32.6], [3.9, 15.74, 32.56], [3.43, 3.03, 32.4], [0.89, 15.93, 32.42], [1.22, 0.49, 31.02], [3.76, 2.24, 31.03], [2.96, 0.74, 31.03], [0.48, 2.03, 31.03], [0.71, 15.91, 29.72], [3.35, 3.05, 29.69], [3.62, 15.81, 29.41], [1.34, 3.22, 29.65]], "largest_force_eV_per_A": 0.013}, "run_times": ["structure search with the learned potential PET-MAD and D3 (270 atoms): 601 s on 16 vCPUs (Intel Xeon).", "r²SCAN+rVV10 potentials and edges of a bulk crystal in our DFT code, 2 runs (7 to 12 atoms): 4 to 5 s each on 16 vCPUs (AMD EPYC).", "HSE06 band edges of a bulk crystal in our DFT code, 2 runs (7 to 12 atoms): 9 to 16 s each on 16 vCPUs (AMD EPYC, Intel Xeon).", "r²SCAN+rVV10 relaxation of a slab in our DFT code, 3 runs (126 to 270 atoms): 116 to 1,694 s each on 16 vCPUs (AMD EPYC).", "r²SCAN+rVV10 single point of a slab in our DFT code, 3 runs (126 to 270 atoms): 63 to 593 s each on 16 vCPUs (AMD EPYC)."]}